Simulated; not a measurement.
{"material": "Aea2 Si₂CN₄(100) on Fd-3m C(110)", "family": "junctions of semiconductors and insulators", "design": {"substrate": "C", "film": "Si2CN4", "fit": 1}, "method": "One abrupt interface between two stoichiometric slabs in vacuum, at 0 K, with the film strained to the substrate. Indices are on the axes of each space group's standard setting. Each crystal was relaxed beforehand in r²SCAN+rVV10 in VASP. The learned potential PET-MAD ranked its faces and endings, and with D3 chose the arrangement, and but for magnetic metals and some other magnets set the film's thinning and inner displacements and each slab's far face, which DFT holds as they are. r²SCAN+rVV10 in our DFT code (PAW, 480 eV, dipole correction) relaxed up to 6 Å on each side of the interface, and the same atoms of each slab alone, for up to three pairs of endings. The values are those of the pair with the highest work of separation less the cost of its two cuts, which is the potential's less what the bare slabs gain in DFT. A bare slab of diamond, Si, Ge or SiC is then run again, as a single point, from alternating spins on its atoms that lack a fourth neighbour. If that lowers it by over 0.02 J/m², the joined cell is run from the same start. A cell that spin lowers by over 0.005 J/m², and leaves with a force of over 0.3 eV/Å, is relaxed again with it, and each cell's lowest state counts. That is done for the first pair of endings, and for any other that trails it by less than the first's bare slabs gain plus 0.15 J/m², and their ranking then counts each joined cell's gain too. Band edges are those of the unstrained bulk crystals in HSE06, plus any spin–orbit shift, lined up by the atoms' potentials in each slab's middle, and followed to the interface along any field there.", "check_against_measurements": {"summary": "The valence offsets were compared with published measurements on 103 pairs, whatever face was measured, and the conduction offsets on 40, many of them derived from measured gaps. They were 0.91 and 0.93 eV off (root mean square). Half of the valence offsets were within 0.38 eV, but 19 missed by over 1 eV, and the worst by 3.9 eV. Sorted afterwards, those with a face that is said to be made neutral by a partly filled plane, or with a warning of a field, did no better than predicting no change, and those with a gap of over 6 eV were about 1.2 eV off. The work and the dipole are unchecked. About a fifth of the library was added after this comparison: most of its magnets, ordered alloys and semimetals, every crystal of over 24 atoms, and those with Pr, Nd or a noble gas.", "properties": {"valence offset": {"bar": "missed, with a mean error in a change of 0.92 eV, against a bar of 0.35 and 1.76 for predicting no change", "least_change_taken_as_resolved": "0.95 eV"}, "conduction offset": {"bar": "missed, with a mean error in a change of 0.70 eV, against a bar of 0.35 and 1.42 for predicting no change", "least_change_taken_as_resolved": "0.95 eV"}}}, "known_limit": "Our DFT code often warns that a k-mesh, which is shifted off Γ, lacks the crystal's symmetry. For 107 bulk crystals with that warning, the HSE06 gaps were within 0.1 eV of VASP's. Its effect on the slabs is untested.", "warnings": ["Nothing tests how far the two crystals would react in time, or whether this interface could be grown. Other faces, endings or oxygen contents can give very different values."], "caution": "Some of these results are doubtful; see the notes after them.", "substrate": {"formula": "C", "space_group": "Fd-3m", "lattice_lengths_A": [3.559, 3.559, 3.559], "face": "(110)", "cells_in_the_ending": 1, "outer_planes_before_relaxing": "C₂, C₂ at 1.3 Å, C₂ at 2.5 Å", "hse06_gap_eV": 5.3, "r2scan_rvv10_gap_without_spin_orbit_coupling_eV": 4.34, "spin_orbit_coupling_included": false, "bare_ionisation_energy_eV": 6.65, "bare_electron_affinity_eV": 1.35}, "film": {"formula": "Si2CN4", "space_group": "Aea2", "lattice_lengths_A": [5.447, 13.937, 4.835], "face": "(100)", "cells_in_the_ending": 1, "outer_planes_before_relaxing": "SiN, CN₂ at 0.7 Å, SiN at 1.3 Å, SiN at 2.8 Å", "on_the_relaxed_bare_face": "each element's outermost atom lies at a depth of 0.0 Å for N, 0.5 Å for Si and 0.6 Å for C", "note": "The lattice lengths are the unstrained crystal's, and the bare levels the strained film's.", "hse06_gap_eV": 5.76, "r2scan_rvv10_gap_without_spin_orbit_coupling_eV": 4.9, "spin_orbit_coupling_included": false, "bare_ionisation_energy_eV": 7.84, "bare_electron_affinity_eV": 2.08}, "fit": "1 cell of Si₂CN₄(100) on 4 of C(110), with [001] along [1-10], in 35.8 Å² and 145 atoms; the film is strained by +4.1% and +2.1% in the plane and −1.8% along its normal", "values": {"valence_offset_eV": -1.39, "conduction_offset_eV": -0.93, "work_of_separation_J_per_m2": 1.93, "shortest_distance_across_A": 1.38, "interface_dipole_eV": -0.2, "alignment": "staggered (type II), with the lower conduction edge in Si₂CN₄ and the higher valence edge in C"}, "standard_errors": {}, "definitions": {"valence_offset_eV": "The film's valence edge less the substrate's.", "conduction_offset_eV": "The film's conduction edge less the substrate's.", "work_of_separation_J_per_m2": "The energy to part the interface into two relaxed slabs, with the film still strained.", "shortest_distance_across_A": "The shortest distance between an atom of the substrate and one of the film.", "interface_dipole_eV": "How far joining raises the film's levels against the substrate's, from where a common vacuum level puts them."}, "search": ["the learned potential PET-MAD, with D3's dispersion, relaxed 32 placings, and has a work of separation of 2.02 J/m² for this one", "C ends, before relaxing and in one cell of its face, in C₂, C₂ at 1.3 Å, C₂ at 2.5 Å", "Si₂CN₄ ends, before relaxing and in one cell of its face, in SiN, CN₂ at 0.7 Å, SiN at 1.3 Å, SiN at 2.8 Å", "the far face of C, away from the interface, is capped with hydrogen, which the count of atoms includes"], "other_endings": [], "bonding": "shortest distance across 1.38 Å (N–C, the film's atom first); contacts within 1.17 times their covalent radii and 0.7 Å of both atoms' shortest: N–C 2.8 per nm² at 1.38 Å, Si–C 2.8 per nm² at 1.98 Å", "structure": {"cell_A": [[-5.033, 0.0, 0.0], [-2.516, -7.118, 0.0], [0.0, 0.0, 46.08]], "symbols": "C C C C C C C C C C C C C C C C C C C C C C H H C C C C C C C C C C C C C C C C C C C C C C H H C C C C C C C C C C C C C C C C C C C C C C H H C C C C C C C C C C C C C C C C C C C C C C H H N Si N C N Si N N Si N C N Si N N Si N C N Si N N Si N C N Si N N Si N C N Si N N Si N C N Si N N Si N C N Si N", "substrate_atoms": 96, "positions_from_the_learned_potential_A": [[-3.77, -0.91, 7.64], [-5.03, -1.76, 7.64], [-5.03, -2.67, 8.87], [-3.78, -3.56, 8.87], [-3.78, -0.89, 10.12], [-5.03, -1.78, 10.12], [-5.03, -2.67, 11.38], [-3.77, -3.56, 11.38], [-3.77, -0.89, 12.63], [-5.03, -1.78, 12.63], [-5.03, -2.67, 13.89], [-3.77, -3.56, 13.89], [-3.77, -0.89, 15.15], [-5.03, -1.78, 15.15], [-5.03, -2.67, 16.41], [-3.77, -3.56, 16.41], [-3.77, -0.89, 17.64], [-5.03, -1.77, 17.67], [-5.03, -2.7, 18.81], [-3.79, -3.45, 19.0], [-3.8, -0.86, 20.1], [-5.0, -1.13, 20.79], [-3.78, -0.31, 6.73], [-5.03, -2.36, 6.73], [-1.26, -0.91, 7.64], [-2.52, -1.76, 7.64], [-2.52, -2.67, 8.87], [-1.26, -3.56, 8.87], [-1.26, -0.89, 10.12], [-2.52, -1.78, 10.12], [-2.52, -2.67, 11.38], [-1.26, -3.56, 11.38], [-1.26, -0.89, 12.63], [-2.52, -1.78, 12.63], [-2.52, -2.67, 13.89], [-1.26, -3.56, 13.89], [-1.26, -0.89, 15.15], [-2.52, -1.78, 15.15], [-2.52, -2.67, 16.41], [-1.26, -3.56, 16.41], [-1.26, -0.89, 17.66], [-2.52, -1.77, 17.69], [-2.52, -2.61, 19.0], [-1.25, -3.44, 19.02], [-1.23, -0.89, 20.2], [-2.55, -1.65, 20.39], [-1.26, -0.31, 6.73], [-2.52, -2.36, 6.73], [-3.77, -4.47, 7.64], [-5.03, -5.32, 7.64], [-5.03, -6.23, 8.87], [-3.78, -7.12, 8.87], [-3.78, -4.45, 10.12], [-5.03, -5.34, 10.12], [-5.03, -6.23, 11.38], [-1.26, 0.0, 11.38], [-3.77, -4.45, 12.63], [-5.03, -5.34, 12.63], [-5.03, -6.23, 13.89], [-1.26, 0.0, 13.89], [-3.77, -4.45, 15.15], [-5.03, -5.34, 15.15], [-5.03, -6.23, 16.41], [-1.26, 0.0, 16.41], [-3.77, -4.45, 17.65], [-5.03, -5.34, 17.67], [-5.03, -6.29, 18.95], [-1.24, -0.04, 18.96], [-3.78, -4.56, 19.97], [-5.03, -5.24, 20.01], [-3.78, -3.87, 6.73], [-5.03, -5.92, 6.73], [-6.29, -4.47, 7.64], [-2.52, -5.32, 7.64], [-2.52, -6.23, 8.87], [-6.29, -7.12, 8.87], [-6.29, -4.45, 10.12], [-2.52, -5.34, 10.12], [-2.52, -6.23, 11.38], [-3.77, 0.0, 11.38], [-6.29, -4.45, 12.63], [-2.52, -5.34, 12.63], [-2.52, -6.23, 13.89], [-3.77, 0.0, 13.89], [-6.29, -4.45, 15.15], [-2.52, -5.34, 15.15], [-2.52, -6.23, 16.41], [-3.77, 0.0, 16.41], [-6.3, -4.45, 17.66], [-2.52, -5.34, 17.67], [-2.52, -6.28, 18.93], [-3.79, -0.02, 18.91], [-6.28, -4.56, 19.98], [-2.52, -5.22, 19.98], [-6.29, -3.87, 6.73], [-2.52, -5.92, 6.73], [-2.29, -1.16, 39.35], [-0.82, -0.73, 38.82], [-2.76, -6.29, 38.81], [-2.93, -5.07, 38.75], [-3.01, -3.89, 38.68], [-3.08, -2.18, 38.3], [-4.8, -1.86, 38.05], [-2.28, -2.0, 36.72], [-5.61, -2.4, 36.57], [-5.42, -4.08, 36.3], [-5.45, -5.27, 36.09], [-5.43, -6.46, 35.89], [-3.09, -1.02, 35.53], [-4.8, -1.42, 35.36], [-2.28, -1.41, 34.04], [-0.58, -1.01, 33.88], [-2.9, -6.46, 33.56], [-2.93, -5.26, 33.37], [-2.91, -4.07, 33.18], [-3.1, -2.4, 32.86], [-4.8, -2.0, 32.69], [-2.28, -2.0, 31.37], [-5.61, -2.4, 31.2], [-5.42, -4.08, 30.88], [-5.45, -5.27, 30.69], [-5.42, -6.46, 30.5], [-3.1, -1.01, 30.18], [-4.8, -1.41, 30.02], [-2.28, -1.41, 28.69], [-0.58, -1.01, 28.53], [-2.9, -6.46, 28.21], [-2.93, -5.26, 28.02], [-2.91, -4.07, 27.83], [-3.1, -2.4, 27.51], [-4.8, -2.0, 27.34], [-2.29, -1.99, 26.01], [-5.62, -2.38, 25.86], [-5.43, -4.03, 25.46], [-5.46, -5.23, 25.38], [-5.43, -6.44, 25.3], [-3.11, -0.96, 24.87], [-4.81, -1.36, 24.69], [-2.29, -1.24, 23.34], [-0.61, -0.84, 23.28], [-2.92, -6.27, 23.05], [-2.97, -5.08, 22.87], [-2.98, -3.87, 22.71], [-3.1, -2.27, 22.19], [-4.81, -1.73, 22.02]], "relaxed_positions_A": [[-3.77, -0.91, 7.64], [-5.03, -1.76, 7.64], [-5.03, -2.67, 8.87], [-3.78, -3.56, 8.87], [-3.78, -0.89, 10.12], [-5.03, -1.78, 10.12], [-5.03, -2.67, 11.38], [-3.77, -3.56, 11.38], [-3.77, -0.89, 12.63], [-5.03, -1.78, 12.63], [-5.03, -2.67, 13.89], [-3.77, -3.56, 13.89], [-3.77, -0.89, 15.15], [-5.03, -1.78, 15.15], [-5.03, -2.67, 16.41], [-3.77, -3.56, 16.41], [-3.78, -0.89, 17.61], [-5.02, -1.77, 17.63], [-4.87, -2.55, 18.92], [-3.73, -3.51, 18.94], [-4.15, -1.24, 19.88], [-5.29, -1.16, 20.83], [-3.78, -0.31, 6.73], [-5.03, -2.36, 6.73], [-1.26, -0.91, 7.64], [-2.52, -1.76, 7.64], [-2.52, -2.67, 8.87], [-1.26, -3.56, 8.87], [-1.26, -0.89, 10.12], [-2.52, -1.78, 10.12], [-2.52, -2.67, 11.38], [-1.26, -3.56, 11.38], [-1.26, -0.89, 12.63], [-2.52, -1.78, 12.63], [-2.52, -2.67, 13.89], [-1.26, -3.56, 13.89], [-1.26, -0.89, 15.15], [-2.52, -1.78, 15.15], [-2.52, -2.67, 16.41], [-1.26, -3.56, 16.41], [-1.27, -0.9, 17.67], [-2.51, -1.78, 17.68], [-2.49, -2.64, 19.01], [-1.19, -3.4, 19.07], [-1.47, -0.86, 20.28], [-2.75, -1.76, 20.34], [-1.26, -0.31, 6.73], [-2.52, -2.36, 6.73], [-3.77, -4.47, 7.64], [-5.03, -5.32, 7.64], [-5.03, -6.23, 8.87], [-3.78, -7.12, 8.87], [-3.78, -4.45, 10.12], [-5.03, -5.34, 10.12], [-5.03, -6.23, 11.38], [-1.26, 0.0, 11.38], [-3.77, -4.45, 12.63], [-5.03, -5.34, 12.63], [-5.03, -6.23, 13.89], [-1.26, 0.0, 13.89], [-3.77, -4.45, 15.15], [-5.03, -5.34, 15.15], [-5.03, -6.23, 16.41], [-1.26, 0.0, 16.41], [-3.77, -4.45, 17.67], [-5.05, -5.35, 17.68], [-5.1, -6.34, 18.97], [-1.32, -0.07, 18.97], [-3.78, -4.56, 20.01], [-5.05, -5.26, 20.01], [-3.78, -3.87, 6.73], [-5.03, -5.92, 6.73], [-6.29, -4.47, 7.64], [-2.52, -5.32, 7.64], [-2.52, -6.23, 8.87], [-6.29, -7.12, 8.87], [-6.29, -4.45, 10.12], [-2.52, -5.34, 10.12], [-2.52, -6.23, 11.38], [-3.77, 0.0, 11.38], [-6.29, -4.45, 12.63], [-2.52, -5.34, 12.63], [-2.52, -6.23, 13.89], [-3.77, 0.0, 13.89], [-6.29, -4.45, 15.15], [-2.52, -5.34, 15.15], [-2.52, -6.23, 16.41], [-3.77, 0.0, 16.41], [-6.28, -4.43, 17.69], [-2.52, -5.34, 17.68], [-2.57, -6.31, 18.95], [-3.88, -0.09, 18.89], [-6.28, -4.54, 20.03], [-2.51, -5.25, 20.0], [-6.29, -3.87, 6.73], [-2.52, -5.92, 6.73], [-2.48, -1.18, 39.39], [-1.01, -0.76, 38.85], [-2.94, -6.31, 38.84], [-3.11, -5.09, 38.78], [-3.19, -3.91, 38.71], [-3.27, -2.21, 38.33], [-4.99, -1.88, 38.09], [-2.47, -2.02, 36.75], [-5.8, -2.42, 36.6], [-5.61, -4.1, 36.33], [-5.64, -5.29, 36.12], [-5.61, -6.48, 35.92], [-3.28, -1.04, 35.56], [-4.98, -1.44, 35.4], [-2.47, -1.43, 34.08], [-0.77, -1.03, 33.91], [-3.08, -6.48, 33.59], [-3.11, -5.29, 33.4], [-3.09, -4.1, 33.22], [-3.29, -2.42, 32.89], [-4.99, -2.02, 32.72], [-2.47, -2.02, 31.4], [-5.8, -2.42, 31.23], [-5.61, -4.1, 30.91], [-5.64, -5.29, 30.72], [-5.6, -6.48, 30.54], [-3.28, -1.03, 30.22], [-4.98, -1.43, 30.05], [-2.47, -1.43, 28.73], [-0.77, -1.03, 28.56], [-3.08, -6.48, 28.24], [-3.11, -5.29, 28.06], [-3.09, -4.1, 27.87], [-3.29, -2.42, 27.54], [-4.99, -2.02, 27.37], [-2.48, -2.02, 26.04], [-5.81, -2.4, 25.89], [-5.6, -4.05, 25.51], [-5.63, -5.26, 25.42], [-5.62, -6.47, 25.35], [-3.29, -0.99, 24.9], [-4.99, -1.38, 24.74], [-2.47, -1.25, 23.37], [-0.79, -0.83, 23.33], [-3.11, -6.25, 23.16], [-3.19, -5.06, 22.96], [-3.24, -3.86, 22.8], [-3.27, -2.27, 22.18], [-4.97, -1.67, 22.07]], "largest_force_eV_per_A": 0.12}, "spins_of_the_dangling_bonds": ["from a start with alternating spins, and in our DFT code's spheres, the 8 atoms with dangling bonds on C's joining face keep 0.26 µB, of both signs, when it's bare, and 0.00 to 0.20 µB, of both signs, in the joined cell", "spin on the dangling bonds of its joining face lowers C's bare slab by 0.33 J/m², once it's relaxed again", "starting the dangling bonds with spin lowers the joined cell by 0.05 J/m², once it's relaxed again"], "notes_on_the_results": {"warnings": ["Alone, the slab of C has states deep in its gap, as a face that isn't fully reconstructed does. Its bare levels, the dipole and the work may therefore be far from a real surface's, and so may the line-up where the crystals hardly bond.", "The dangling bonds' spins were started only in the collinear ways that the method names, on structures that were found without them. r²SCAN often favours magnetism too much, and the real face may have none."]}, "run_times": ["structure search with the learned potential PET-MAD and D3 (145 atoms): 690 s on 16 vCPUs (AMD EPYC).", "r²SCAN+rVV10 potentials and edges of a bulk crystal in our DFT code, 2 runs (2 to 14 atoms): 5 to 7 s each on 16 vCPUs (AMD EPYC).", "HSE06 band edges of a bulk crystal in our DFT code, 2 runs (2 to 14 atoms): 4 to 16 s each on 16 vCPUs (AMD EPYC).", "r²SCAN+rVV10 relaxation of a slab in our DFT code, 4 runs (49 to 145 atoms): 23 to 287 s each on 16 vCPUs (AMD EPYC, Intel Xeon).", "r²SCAN+rVV10 single point of a slab in our DFT code, 3 runs (49 to 145 atoms): 25 to 62 s each on 16 vCPUs (AMD EPYC, Intel Xeon).", "r²SCAN+rVV10 single point of a slab, from further starts of its spins, in our DFT code, 4 runs (96 to 145 atoms): 62 to 286 s each on 16 vCPUs (Intel Xeon).", "r²SCAN+rVV10 relaxation of a slab, from further starts of its spins, in our DFT code, 2 runs (96 to 145 atoms): 420 to 676 s each on 16 vCPUs (Intel Xeon).", "HSE06 band edges of C, at listed points and over the zone, in our DFT code (2 atoms): 6 s on 16 vCPUs (AMD EPYC).", "HSE06 band edges of Si₂CN₄, at listed points and over the zone, in our DFT code (14 atoms): 15 s on 16 vCPUs (Intel Xeon)."]}